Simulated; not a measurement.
{"formula": "AgPS2", "space_group": "C2/c", "property": "Bader charges", "method": {"name": "r²SCAN, with Bader's analysis of the density", "program": "our DFT code", "known_error": "In our tests on over 100 crystals, our DFT code's and VASP's mean charges of an element differed by 0.01 e in the median, and by about 0.3 e at most, in perchlorates, where our DFT code's match a calculation with all the electrons."}, "notes": ["Sites are numbered by element in the order of the structure's list, and are given only where an element's atoms differ by 0.05 e or more.", "A Bader charge is not an oxidation state: in a salt it's usually smaller, and in an alloy it also counts how the atoms share the space.", "Our own script averages the atoms' charges, and gives any maximum of the density on a bond between two like atoms of a non-metal or metalloid to those atoms.", "The remaining notes are on the crystal's structure and ground state.", "r²SCAN puts Cu's and Ag's filled d levels too high, so such a compound's gap is typically 0.6 to 1.1 eV too narrow, and can close."], "structure": {"cell": {"a": 12.59, "b": 4.573, "c": 12.398, "beta": 90.08}, "sites": [["Ag", "4a", 0, 0, 0], ["Ag", "4e", 0, 0.3546, 0.25], ["P", "8f", 0.2238, 0.1403, 0.854], ["S", "8f", 0.0925, 0.3817, 0.9053], ["S", "8f", 0.1649, 0.0282, 0.1996]], "relaxed_in": "r²SCAN", "starting_structure": "a guess, made by putting other elements into another crystal's structure, and relaxing or resizing it with learned potentials"}, "values": {"mean_charges_e": {"Ag": 0.44, "P": 0.87, "S": -0.65}, "charges_of_unlike_sites_e": {"S1": -0.7, "S2": -0.6}, "mean_basin_volumes_Å3": {"Ag": 21.6, "P": 19.0, "S": 24.3}}, "ground_state": {"method": "r²SCAN", "program": "our DFT code", "energy_above_hull_meV_per_atom": 80, "magnetic_order": "none"}, "notes_on_the_results": {"notes": ["The remaining notes are on the crystal's structure and ground state.", "Another structure of this formula, one built by analogy with a form of AgAsS₂, in space group R-3, lies 12 meV per atom below the crystal."]}, "run_times": {"this_property": ["Our DFT code, r²SCAN single point with Bader charges (16 atoms, 108 k-points): 10 s on 16 vCPUs (AMD EPYC)."]}}